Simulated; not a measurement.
{"material": "I-4 BPO₄(100) on I4/mmm Ca₄P₂O(001)", "family": "junctions of semiconductors and insulators", "design": {"substrate": "Ca4P2O", "film": "BPO4", "fit": 1}, "method": "One abrupt interface between two stoichiometric slabs in vacuum, at 0 K, with the film strained to the substrate. Indices are on the axes of each space group's standard setting. Each crystal was relaxed beforehand in r²SCAN+rVV10 in VASP. The learned potential PET-MAD ranked its faces and endings, and with D3 chose the arrangement, and but for magnetic metals and some other magnets set the film's thinning and inner displacements and each slab's far face, which DFT holds as they are. r²SCAN+rVV10 in our DFT code (PAW, 480 eV, dipole correction) relaxed up to 6 Å on each side of the interface, and the same atoms of each slab alone, for up to three pairs of endings. The values are those of the pair with the highest work of separation less the cost of its two cuts, which is the potential's less what the bare slabs gain in DFT. Band edges are those of the unstrained bulk crystals in HSE06, plus any spin–orbit shift from r²SCAN in VASP, lined up by the atoms' potentials in each slab's middle, and followed to the interface along any field there.", "check_against_measurements": {"summary": "The valence offsets were compared with published measurements on 103 pairs, whatever face was measured, and the conduction offsets on 40, many of them derived from measured gaps. They were 0.91 and 0.93 eV off (root mean square). Half of the valence offsets were within 0.38 eV, but 19 missed by over 1 eV, and the worst by 3.9 eV. Sorted afterwards, those with a face that is said to be made neutral by a partly filled plane, or with a warning of a field, did no better than predicting no change, and those with a gap of over 6 eV were about 1.2 eV off. The work and the dipole are unchecked. About a fifth of the library was added after this comparison: most of its magnets, ordered alloys and semimetals, every crystal of over 24 atoms, and those with Pr, Nd or a noble gas.", "properties": {"valence offset": {"bar": "missed, with a mean error in a change of 0.92 eV, against a bar of 0.35 and 1.76 for predicting no change", "least_change_taken_as_resolved": "0.95 eV"}, "conduction offset": {"bar": "missed, with a mean error in a change of 0.70 eV, against a bar of 0.35 and 1.42 for predicting no change", "least_change_taken_as_resolved": "0.95 eV"}}}, "known_limit": "Our DFT code often warns that a k-mesh, which is shifted off Γ, lacks the crystal's symmetry. For 107 bulk crystals with that warning, the HSE06 gaps were within 0.1 eV of VASP's. Its effect on the slabs is untested.", "warnings": ["Nothing tests how far the two crystals would react in time, or whether this interface could be grown. Other faces, endings or oxygen contents can give very different values."], "caution": "Some of these results are doubtful; see the notes after them.", "substrate": {"formula": "Ca4P2O", "space_group": "I4/mmm", "lattice_lengths_A": [4.483, 4.483, 15.008], "face": "(001)", "cells_in_the_ending": 1, "outer_planes_before_relaxing": "Ca, P at 0.6 Å, Ca₂O at 2.6 Å", "on_the_relaxed_bare_face": "each element's outermost atom lies at a depth of 0.0 Å for Ca, 0.4 Å for P and 2.5 Å for O", "hse06_gap_eV": 2.04, "r2scan_rvv10_gap_without_spin_orbit_coupling_eV": 1.58, "spin_orbit_coupling_included": false, "bare_ionisation_energy_eV": 3.95, "bare_electron_affinity_eV": 1.91}, "film": {"formula": "BPO4", "space_group": "I-4", "lattice_lengths_A": [4.308, 4.308, 6.648], "face": "(100)", "cells_in_the_ending": 1, "outer_planes_before_relaxing": "O, O at 0.5 Å, BP at 1.1 Å, O at 1.7 Å (the cut goes through a plane of O₂, and leaves it partly filled, with O)", "on_the_relaxed_bare_face": "each element's outermost atom lies at a depth of 0.0 Å for O, 1.1 Å for P and 1.5 Å for B", "note": "The lattice lengths are the unstrained crystal's, and the bare levels the strained film's.", "hse06_gap_eV": 9.64, "r2scan_rvv10_gap_without_spin_orbit_coupling_eV": 8.28, "spin_orbit_coupling_included": false, "bare_ionisation_energy_eV": 11.76, "bare_electron_affinity_eV": 2.12}, "fit": "2 cells of BPO₄(100) on 3 of Ca₄P₂O(001), with [010] along [010], in 60.3 Å² and 171 atoms; the film is strained by +4.0% and +1.1% in the plane and +0.3% along its normal", "values": {"valence_offset_eV": -8.07, "conduction_offset_eV": -0.47, "work_of_separation_J_per_m2": 0.36, "shortest_distance_across_A": 2.46, "interface_dipole_eV": -0.26, "alignment": "staggered (type II), with the lower conduction edge in BPO₄ and the higher valence edge in Ca₄P₂O"}, "standard_errors": {}, "definitions": {"valence_offset_eV": "The film's valence edge less the substrate's.", "conduction_offset_eV": "The film's conduction edge less the substrate's.", "work_of_separation_J_per_m2": "The energy to part the interface into two relaxed slabs, with the film still strained.", "shortest_distance_across_A": "The shortest distance between an atom of the substrate and one of the film.", "interface_dipole_eV": "How far joining raises the film's levels against the substrate's, from where a common vacuum level puts them."}, "search": ["the learned potential PET-MAD, with D3's dispersion, relaxed 32 placings, and has a work of separation of 0.90 J/m² for this one", "Ca₄P₂O ends, before relaxing and in one cell of its face, in Ca, P at 0.6 Å, Ca₂O at 2.6 Å", "BPO₄ ends, before relaxing and in one cell of its face, in O, O at 0.5 Å, BP at 1.1 Å, O at 1.7 Å (the cut goes through a plane of O₂, and leaves it partly filled, with O)"], "other_endings": [], "bonding": "shortest distance across 2.46 Å (O–Ca, the film's atom first); contacts within 1.17 times their covalent radii and 0.7 Å of both atoms' shortest: O–Ca 3.3 per nm² at 2.46 Å", "structure": {"cell_A": [[4.483, 0.0, 0.0], [0.0, 13.449, 0.0], [0.0, 0.0, 56.0]], "symbols": "Ca P Ca Ca O P Ca Ca P Ca Ca O P Ca Ca P Ca Ca O P Ca Ca P Ca Ca O P Ca Ca P Ca Ca O P Ca Ca P Ca Ca O P Ca Ca P Ca Ca O P Ca Ca P Ca Ca O P Ca Ca P Ca Ca O P Ca O O B P O O O O B P O O O O B P O O O O B P O O O O B P O O O O B P O O O O B P O O O O B P O O O O B P O O O O B P O O O O B P O O O O B P O O O O B P O O O O B P O O O O B P O O O O B P O O O O B P O O O O B P O O", "substrate_atoms": 63, "positions_from_the_learned_potential_A": [[0.0, 0.01, 6.81], [2.24, 2.24, 7.26], [2.24, 13.45, 9.32], [4.48, 2.24, 9.32], [4.48, 13.45, 9.28], [2.24, 2.24, 11.38], [4.48, 4.48, 11.94], [2.24, 2.24, 14.24], [0.0, 0.0, 14.8], [0.0, 2.24, 16.84], [2.24, 0.0, 16.84], [2.24, 2.24, 16.84], [0.0, 0.0, 18.88], [2.24, 2.24, 19.44], [0.0, 0.0, 21.75], [2.24, 2.24, 22.31], [2.25, 13.43, 24.32], [0.0, 2.26, 24.32], [0.01, 13.45, 24.36], [2.24, 2.21, 26.35], [4.45, 4.29, 27.13], [0.0, 4.49, 6.81], [2.24, 6.72, 7.26], [2.24, 4.48, 9.32], [4.48, 6.72, 9.32], [4.48, 4.48, 9.28], [2.24, 6.72, 11.38], [4.48, 8.97, 11.94], [2.24, 6.72, 14.24], [0.0, 4.48, 14.8], [0.0, 6.72, 16.84], [2.24, 4.48, 16.84], [2.24, 6.72, 16.84], [0.0, 4.48, 18.88], [2.24, 6.72, 19.44], [0.0, 4.48, 21.75], [2.24, 6.72, 22.31], [2.24, 4.53, 24.41], [4.48, 6.73, 24.47], [4.48, 4.49, 24.25], [2.25, 6.74, 26.5], [4.43, 9.04, 27.25], [0.0, 8.97, 6.81], [2.24, 11.21, 7.26], [2.24, 8.96, 9.32], [4.48, 11.21, 9.32], [4.48, 8.96, 9.28], [2.24, 11.21, 11.38], [4.48, 13.45, 11.94], [2.24, 11.21, 14.24], [0.0, 8.97, 14.8], [0.0, 11.21, 16.84], [2.24, 8.97, 16.84], [2.24, 11.21, 16.84], [0.0, 8.97, 18.88], [2.24, 11.21, 19.44], [0.0, 8.97, 21.75], [2.24, 11.21, 22.31], [2.24, 8.94, 24.42], [0.0, 11.17, 24.38], [4.48, 8.96, 24.19], [2.24, 11.24, 26.4], [0.06, 0.04, 26.82], [1.11, 3.1, 49.19], [3.72, 4.71, 48.46], [2.83, 5.33, 47.64], [0.53, 3.86, 48.1], [1.52, 4.98, 47.48], [3.31, 13.16, 46.94], [4.47, 3.11, 46.84], [1.63, 1.44, 46.36], [0.54, 2.27, 45.83], [2.76, 0.6, 45.79], [3.94, 1.42, 45.26], [1.12, 3.09, 44.74], [2.2, 13.17, 44.67], [3.85, 4.78, 44.19], [2.77, 5.61, 43.61], [0.53, 3.95, 43.62], [1.67, 4.8, 43.05], [3.35, 13.16, 42.56], [4.43, 3.07, 42.51], [1.62, 1.44, 42.02], [0.53, 2.25, 41.45], [2.77, 0.59, 41.45], [3.91, 1.44, 40.89], [1.11, 3.07, 40.4], [2.18, 13.16, 40.35], [3.87, 4.8, 39.86], [2.77, 5.61, 39.29], [0.53, 3.95, 39.29], [1.67, 4.8, 38.73], [3.35, 13.16, 38.24], [4.43, 3.07, 38.19], [1.62, 1.44, 37.7], [0.53, 2.25, 37.13], [2.77, 0.59, 37.13], [3.91, 1.44, 36.57], [1.11, 3.07, 36.08], [2.18, 13.16, 36.03], [3.87, 4.8, 35.54], [2.76, 5.6, 35.01], [0.53, 3.95, 34.98], [1.69, 4.79, 34.39], [3.33, 13.18, 33.91], [4.43, 3.12, 33.81], [1.53, 1.39, 33.29], [0.46, 2.27, 32.77], [2.74, 0.6, 32.82], [3.84, 1.47, 32.2], [1.01, 3.05, 31.65], [2.23, 13.13, 31.64], [4.11, 5.11, 31.2], [2.79, 5.44, 31.02], [0.58, 4.01, 30.54], [1.94, 4.74, 30.21], [4.48, 3.49, 29.3], [1.11, 9.83, 49.19], [3.72, 11.44, 48.46], [2.83, 12.06, 47.64], [0.53, 10.59, 48.1], [1.52, 11.71, 47.48], [3.31, 6.43, 46.94], [4.47, 9.83, 46.84], [1.63, 8.16, 46.36], [0.54, 9.0, 45.83], [2.76, 7.33, 45.79], [3.94, 8.14, 45.26], [1.12, 9.81, 44.74], [2.2, 6.45, 44.67], [3.85, 11.51, 44.19], [2.77, 12.33, 43.61], [0.53, 10.67, 43.62], [1.67, 11.52, 43.05], [3.35, 6.43, 42.56], [4.43, 9.79, 42.51], [1.62, 8.16, 42.02], [0.53, 8.97, 41.45], [2.77, 7.31, 41.45], [3.91, 8.16, 40.89], [1.11, 9.79, 40.4], [2.18, 6.43, 40.35], [3.87, 11.53, 39.86], [2.77, 12.33, 39.29], [0.53, 10.68, 39.29], [1.67, 11.52, 38.73], [3.35, 6.43, 38.24], [4.43, 9.79, 38.19], [1.62, 8.16, 37.7], [0.53, 8.97, 37.13], [2.77, 7.31, 37.13], [3.91, 8.16, 36.57], [1.11, 9.79, 36.08], [2.18, 6.43, 36.03], [3.87, 11.53, 35.54], [2.76, 12.33, 35.0], [0.53, 10.69, 34.99], [1.69, 11.51, 34.39], [3.36, 6.45, 33.93], [4.42, 9.84, 33.84], [1.6, 8.16, 33.4], [0.52, 9.0, 32.84], [2.79, 7.37, 32.88], [3.92, 8.19, 32.26], [1.11, 9.78, 31.75], [2.24, 6.51, 31.68], [4.01, 11.63, 31.14], [2.71, 12.02, 30.98], [0.55, 10.55, 30.55], [1.82, 11.4, 30.13], [4.48, 9.78, 29.43]], "relaxed_positions_A": [[0.0, 0.01, 6.81], [2.24, 2.24, 7.26], [2.24, 13.45, 9.32], [4.48, 2.24, 9.32], [4.48, 13.45, 9.28], [2.24, 2.24, 11.38], [4.48, 4.48, 11.94], [2.24, 2.24, 14.24], [0.0, 0.0, 14.8], [0.0, 2.24, 16.84], [2.24, 0.0, 16.84], [2.24, 2.24, 16.84], [0.0, 0.0, 18.88], [2.24, 2.24, 19.44], [0.0, 0.0, 21.75], [2.24, 2.24, 22.31], [2.24, 13.43, 24.32], [-0.0, 2.24, 24.3], [0.0, 13.44, 24.36], [2.23, 2.18, 26.37], [4.43, 4.3, 26.92], [0.0, 4.49, 6.81], [2.24, 6.72, 7.26], [2.24, 4.48, 9.32], [4.48, 6.72, 9.32], [4.48, 4.48, 9.28], [2.24, 6.72, 11.38], [4.48, 8.97, 11.94], [2.24, 6.72, 14.24], [0.0, 4.48, 14.8], [0.0, 6.72, 16.84], [2.24, 4.48, 16.84], [2.24, 6.72, 16.84], [0.0, 4.48, 18.88], [2.24, 6.72, 19.44], [0.0, 4.48, 21.75], [2.24, 6.72, 22.31], [2.23, 4.49, 24.39], [4.48, 6.72, 24.47], [4.48, 4.47, 24.43], [2.25, 6.7, 26.52], [4.46, 9.02, 27.01], [0.0, 8.97, 6.81], [2.24, 11.21, 7.26], [2.24, 8.96, 9.32], [4.48, 11.21, 9.32], [4.48, 8.96, 9.28], [2.24, 11.21, 11.38], [4.48, 13.45, 11.94], [2.24, 11.21, 14.24], [0.0, 8.97, 14.8], [0.0, 11.21, 16.84], [2.24, 8.97, 16.84], [2.24, 11.21, 16.84], [0.0, 8.97, 18.88], [2.24, 11.21, 19.44], [0.0, 8.97, 21.75], [2.24, 11.21, 22.31], [2.24, 8.95, 24.43], [-0.0, 11.19, 24.37], [4.48, 8.96, 24.47], [2.24, 11.27, 26.43], [0.01, 0.04, 26.77], [1.11, 3.15, 49.09], [3.72, 4.75, 48.36], [2.83, 5.37, 47.54], [0.53, 3.9, 48.01], [1.52, 5.02, 47.39], [3.31, 13.2, 46.84], [4.47, 3.15, 46.75], [1.63, 1.48, 46.27], [0.54, 2.31, 45.73], [2.76, 0.65, 45.69], [3.94, 1.46, 45.16], [1.12, 3.13, 44.65], [2.2, 13.21, 44.57], [3.85, 4.82, 44.09], [2.77, 5.65, 43.52], [0.53, 3.99, 43.53], [1.67, 4.84, 42.95], [3.35, 13.2, 42.46], [4.43, 3.11, 42.41], [1.63, 1.48, 41.93], [0.53, 2.29, 41.36], [2.77, 0.63, 41.36], [3.92, 1.48, 40.79], [1.11, 3.11, 40.3], [2.19, 13.2, 40.25], [3.87, 4.84, 39.77], [2.77, 5.65, 39.2], [0.53, 3.99, 39.2], [1.67, 4.84, 38.63], [3.35, 13.2, 38.14], [4.43, 3.11, 38.09], [1.63, 1.48, 37.61], [0.53, 2.29, 37.04], [2.77, 0.63, 37.04], [3.92, 1.48, 36.47], [1.11, 3.11, 35.98], [2.19, 13.2, 35.93], [3.87, 4.84, 35.44], [2.77, 5.65, 34.88], [0.53, 3.99, 34.86], [1.69, 4.82, 34.3], [3.33, 13.21, 33.81], [4.43, 3.13, 33.74], [1.55, 1.41, 33.18], [0.48, 2.3, 32.63], [2.75, 0.61, 32.68], [3.86, 1.48, 32.11], [1.02, 3.11, 31.59], [2.25, 13.14, 31.53], [4.12, 5.15, 31.1], [2.81, 5.47, 30.88], [0.59, 4.03, 30.42], [1.95, 4.75, 30.12], [4.46, 3.45, 29.23], [1.11, 9.87, 49.09], [3.72, 11.48, 48.36], [2.83, 12.1, 47.54], [0.53, 10.63, 48.01], [1.52, 11.75, 47.39], [3.31, 6.47, 46.84], [4.47, 9.87, 46.75], [1.63, 8.2, 46.27], [0.54, 9.04, 45.73], [2.76, 7.37, 45.69], [3.94, 8.18, 45.16], [1.12, 9.85, 44.65], [2.2, 6.49, 44.57], [3.85, 11.55, 44.09], [2.77, 12.37, 43.52], [0.53, 10.71, 43.53], [1.67, 11.57, 42.95], [3.35, 6.47, 42.46], [4.43, 9.83, 42.41], [1.63, 8.2, 41.93], [0.53, 9.01, 41.36], [2.77, 7.35, 41.36], [3.92, 8.2, 40.79], [1.11, 9.83, 40.3], [2.19, 6.47, 40.25], [3.87, 11.57, 39.77], [2.77, 12.37, 39.2], [0.53, 10.72, 39.2], [1.67, 11.57, 38.63], [3.35, 6.47, 38.14], [4.43, 9.83, 38.09], [1.63, 8.2, 37.61], [0.53, 9.01, 37.04], [2.77, 7.35, 37.04], [3.92, 8.2, 36.47], [1.11, 9.83, 35.98], [2.19, 6.47, 35.93], [3.87, 11.57, 35.44], [2.77, 12.37, 34.88], [0.53, 10.72, 34.87], [1.69, 11.55, 34.31], [3.36, 6.49, 33.84], [4.42, 9.86, 33.76], [1.62, 8.21, 33.29], [0.54, 9.04, 32.7], [2.8, 7.4, 32.74], [3.94, 8.21, 32.16], [1.1, 9.87, 31.68], [2.25, 6.53, 31.58], [4.06, 11.72, 30.96], [2.75, 12.05, 30.8], [0.58, 10.58, 30.39], [1.86, 11.39, 30.02], [4.5, 9.73, 29.36]], "largest_force_eV_per_A": 0.033}, "notes_on_the_results": {"warnings": ["BPO₄'s bare levels, and so the dipole, are those of its partly filled plane, and may be far from a real surface's. So may the line-up, where the crystals hardly bond."]}, "run_times": ["structure search with the learned potential PET-MAD and D3 (171 atoms): 476 s on 16 vCPUs (Intel Xeon).", "r²SCAN+rVV10 potentials and edges of a bulk crystal in our DFT code, 2 runs (6 to 7 atoms): 5 to 7 s each on 16 vCPUs (AMD EPYC).", "HSE06 band edges of a bulk crystal in our DFT code, 2 runs (6 to 7 atoms): 6 to 7 s each on 16 vCPUs (AMD EPYC).", "r²SCAN+rVV10 relaxation of a slab in our DFT code, 3 runs (63 to 171 atoms): 27 to 447 s each on 16 vCPUs (AMD EPYC).", "r²SCAN+rVV10 single point of a slab in our DFT code, 3 runs (63 to 171 atoms): 56 to 170 s each on 16 vCPUs (AMD EPYC, Intel Xeon)."]}